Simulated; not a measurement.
{"series": "Adsorption of the methylaluminium chlorides on Ru(0001), with a full layer of H in fcc hollows, beyond DFT", "what_changes": "the number of Cl", "about": "These values are gathered from the members' own records, and the series may have further members that aren't given here. A pair of members is compared in the methods that have both. The methods disagree on it if two put it in opposite orders, each by more than any stated margin, and it's otherwise too close to tell if one is within that margin. Signs are counted likewise. A percentage is null where the mean size is within the margin. Agreement between methods doesn't show that they're right.", "quantities": [{"quantity": "adsorption energy, in eV", "methods_and_checks": ["Plane-wave PAW DFT, with one adsorbate in a periodic slab's cell. A learned potential proposed the poses, r²SCAN+rVV10 relaxed the best, and the other functionals took its lowest structure, which they relaxed again on metals and left as it was elsewhere, so another form may be lower in them. Each value is for the lowest structure found in which the adsorbate stays whole, counted from the clean slab and the free adsorbate, and is negative for binding. A member that reacted in every start, or in effect in its lowest structure, is missing. Reactions weren't searched for and no barrier was calculated, so a member with no remark on a lower product may be only metastable too. Members can also differ in their cell, as each one's coverage shows, and unlike surfaces in their slab's thickness and in how fully they're ended. The methods beyond DFT are single points on r²SCAN+rVV10's structures. The RPA takes the whole slab and PBEsol's orbitals, and rSE adds renormalised single excitations. A CCSD(T)-corrected value is RPA+rSE's on the slab, or failing that r²SCAN+rVV10's, plus CCSD(T)'s difference from it on a capped cluster."], "members": [{"member": "AlMe3", "note": "1.0 per nm²; no bond to the surface; counted from the monomer, though its vapour can be largely dimers; in r²SCAN+rVV10 its class is unchecked against measurements; in RPA its class is unchecked against measurements", "RPA": -0.38, "r²SCAN+rVV10": -0.61, "rev-vdW-DF2": -0.5, "vdW-DF2": -0.47}, {"member": "AlMe2Cl", "note": "1.0 per nm²; no bond to the surface; counted from the monomer, though its vapour can be largely dimers; in r²SCAN+rVV10 its class is unchecked against measurements; in RPA its class is unchecked against measurements", "RPA": -0.39, "r²SCAN+rVV10": -0.6, "rev-vdW-DF2": -0.5, "vdW-DF2": -0.46}, {"member": "AlCl3", "note": "1.0 per nm²; Al bonded to the surface's Ru at 2.78 Å; counted from the monomer, though its vapour can be largely dimers; in r²SCAN+rVV10 its class is unchecked against measurements; in RPA its class is unchecked against measurements", "RPA": -0.4, "r²SCAN+rVV10": -0.75, "rev-vdW-DF2": -0.6, "vdW-DF2": -0.42}], "agreement": {"margin": 0.05, "all methods": {"on_each_member's_sign": {"agree": 3, "disagree": 0}, "on_each_pair's_order": {"agree": 0, "disagree": 0, "too_close_to_tell": 3}}, "r²SCAN+rVV10 against RPA": {"on_each_member's_sign": {"agree": 3, "disagree": 0}, "on_each_pair's_order": {"agree": 0, "disagree": 0, "too_close_to_tell": 3}, "mean_difference": -0.263, "mean_absolute_difference_as_percent_of_the_mean_size": 67.5, "mean_absolute_difference_in_changes_between_members_as_percent_of_their_mean_size": null}, "rev-vdW-DF2 against RPA": {"on_each_member's_sign": {"agree": 3, "disagree": 0}, "on_each_pair's_order": {"agree": 0, "disagree": 0, "too_close_to_tell": 3}, "mean_difference": -0.143, "mean_absolute_difference_as_percent_of_the_mean_size": 36.8, "mean_absolute_difference_in_changes_between_members_as_percent_of_their_mean_size": null}, "vdW-DF2 against RPA": {"on_each_member's_sign": {"agree": 3, "disagree": 0}, "on_each_pair's_order": {"agree": 0, "disagree": 0, "too_close_to_tell": 3}, "mean_difference": -0.06, "mean_absolute_difference_as_percent_of_the_mean_size": 15.4, "mean_absolute_difference_in_changes_between_members_as_percent_of_their_mean_size": null}}}]}